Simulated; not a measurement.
{"title": "Diffusion of I through W, as an interstitial", "series": ["I in elemental metals, between the sites", "Light impurities in W, between the sites"], "method": "Plane-wave PAW DFT in VASP 6.6.1, in a neutral periodic cell of the ideal crystal, of fixed size, with no spin–orbit coupling. The supercells have no spin, though PBEsol tested the guest's main structures for a moment. The learned potentials PET-OMat-S 1.0 and PET-MAD-S 1.6 proposed structures and shaped the optimiser's steps, and give none of the values. r²SCAN relaxed them with quicker settings: a coarse 2×2×2 k-mesh, a smearing of 0.2 eV, a cutoff of 400 eV, and softer PAW datasets, some with fewer semicore shells. Those also gave the guest's force constants, by central differences with the host held still. Its final energies are single points at 500 eV, with the recommended or harder datasets, on a 5×5×5 mesh in the coarse mesh's density (Harris's energy), extrapolated from a smearing of 0.1 eV to none. For those each structure was given any symmetry that it had within 0.1 Å, and stretched to those datasets' lattice, which was relaxed at 800 eV. r²SCAN+rVV10, PBEsol and RPBE gave single points at those structures on the coarse mesh, stretched to each one's own lattice (for r²SCAN+rVV10 only to first order, by the pressure), and take r²SCAN's correction for the mesh and its force constants. Each relaxed its own gases and elements.", "search": "Between them the potentials found 8 forms and tried 45 paths. r²SCAN's runs on those that could matter numbered 6 for single points, 1 for relaxations and 1 for searches for saddles. Each new saddle that converged was followed down to its ends. Twenty random cases were searched again, harder and from another seed but with the same potentials. They gave no path that was over 0.02 eV (1%) lower. The guest may push out a host atom that stays near, but the crystal has no other defect. In a real film, grain boundaries are often much faster than the lattice.", "definitions": "A migration barrier is the highest saddle of the lowest path found on which the guest can travel without end in those directions, over its lowest form. Directions are on the conventional cell's three axes. The diffusivity is a lone interstitial's, from harmonic transition-state theory for each hop found, summed over the crystal's network of them. It counts only the guest's own vibrations, and leaves out the host's, tunnelling, recrossing, expansion, melting and changes of phase. The theory fails where a barrier is under a few kT, and an error of 0.1 eV is 0.75 decades at 400 °C. The activation energy and D₀ are those of the tangent to ln D against 1/kT. The permeability is the interstitials' steady flux times a film's thickness, with 1 bar of each named gas on one side and no guest on the other. It assumes a dilute solution, surfaces in equilibrium with the gases, and that no compound of the guest forms, so under a reactive gas it's only a coefficient, to be scaled down to the guest's real activity. A relaxation volume is the defect's swelling of the crystal at a fixed shape: the rise in the cell's pressure times its volume, over the bulk modulus for an even scaling of the perfect crystal. A free crystal's can differ much where the crystal is anisotropic or its atoms shift under pressure, and a small one even in sign. The strain energy is roughly what the even swelling would release, and hasn't been taken off.", "known_errors": "We found no sound measurement for this sort of guest and host, so these values are unchecked. In tests, a still finer mesh moved barriers by up to 0.04 eV (3%) in eight cases, harder datasets at 600 eV by up to 0.01 eV (1%) in six, and a self-consistent density by as much in five. The fine mesh's own correction can be 0.2 eV (about 10%), so the path that the coarse one chose may not be quite the lowest. The cell's size wasn't tested. Relaxation volumes come from the coarse mesh, and were up to 12% off for five interstitials, and probably about 20% for copper's vacancy, though one doubtful test gave 50%. A hop that seemed to lie well under the highest had only one single point, which can miss its top.", "doubts": ["Some of these results are doubtful; see the notes after them."], "host": {"name": "W", "structure": "body-centred cubic", "space_group": "Im-3m (229)", "r²SCAN lattice constants, Å": [3.173, 3.173, 3.173], "r²SCAN bulk modulus, under a uniform stretch with no relaxation, GPa": 321, "supercell": "108 sites, about 13 Å or more from their images"}, "traps": "In r²SCAN, a vacancy binds this guest by 13.03 eV. With vacancies in equilibrium, r²SCAN has only about 10^-70 of the guests as interstitials at 400 °C. So a measured diffusivity would be that much lower, unless the guest moves faster with vacancies, which wasn't calculated. Such traps lower the effective diffusivity, but not the steady permeation by interstitials.", "values": {"migration barrier in all three dimensions, eV": {"static": {"r²SCAN": 0.42, "r²SCAN+rVV10": 0.43, "PBEsol": 0.41, "RPBE": 0.4}, "with zero-point energies": {"r²SCAN": 0.4, "r²SCAN+rVV10": 0.41, "PBEsol": 0.4, "RPBE": 0.39}}, "agreement": "r²SCAN, r²SCAN+rVV10, PBEsol and RPBE put the lowest static barrier from 0.40 to 0.43 eV, a spread of 7% of r²SCAN's value.", "diffusivity": {"log₁₀ D, with D in m²/s": {"100 °C": {"r²SCAN": -13.0, "r²SCAN+rVV10": -13.2, "PBEsol": -13.0, "RPBE": -12.9}, "400 °C": {"r²SCAN": -10.5, "r²SCAN+rVV10": -10.6, "PBEsol": -10.5, "RPBE": -10.4}, "800 °C": {"r²SCAN": -9.4, "r²SCAN+rVV10": -9.4, "PBEsol": -9.4, "RPBE": -9.3}}, "activation energy at 400 °C, eV": {"r²SCAN": 0.42, "r²SCAN+rVV10": 0.43, "PBEsol": 0.41, "RPBE": 0.4}, "log₁₀ D₀ at 400 °C, with D₀ in m²/s": {"r²SCAN": -7.4, "r²SCAN+rVV10": -7.4, "PBEsol": -7.4, "RPBE": -7.4}}, "log₁₀ of the permeability, in atoms m⁻¹ s⁻¹": {"under I₂": {"100 °C": {"r²SCAN": -188.1, "r²SCAN+rVV10": -187.3, "PBEsol": -174.9, "RPBE": -179.6}, "400 °C": {"r²SCAN": -96.7, "r²SCAN+rVV10": -96.3, "PBEsol": -89.4, "RPBE": -92.0}, "800 °C": {"r²SCAN": -54.3, "r²SCAN+rVV10": -54.0, "PBEsol": -49.7, "RPBE": -51.3}}, "under HI and H₂": {"100 °C": {"r²SCAN": -189.8, "r²SCAN+rVV10": -188.9, "PBEsol": -176.6, "RPBE": -180.8}, "400 °C": {"r²SCAN": -97.9, "r²SCAN+rVV10": -97.4, "PBEsol": -90.6, "RPBE": -92.9}, "800 °C": {"r²SCAN": -55.2, "r²SCAN+rVV10": -54.8, "PBEsol": -50.6, "RPBE": -52.0}}}}, "the lowest form, in r²SCAN": {"form": "The guest lies 1.19 Å from the nearest site, which is one of W. Site with no atom of its own within 0.7 Å: W (1.2 Å from the guest). An atom of W (2.3 Å from the guest) lies off the sites, or shares one.", "guest's nearest atoms' distances, Å": {"W": [2.33, 2.39, 2.39, 2.62, 2.62, 3.02, 3.02, 3.02, 3.02]}, "guest's Bader charge, e": -0.6, "guest's Bader volume, Å³": 17.7, "quanta of the guest's vibrations, meV": [21, 34, 40], "relaxation volume, Å³": 32.1, "strain energy of the fixed cell, eV": 0.6, "atoms around the guest (x y z from it, Å)": "W 1.64 -1.64 0.00; W -0.90 0.90 -2.03; W -0.90 0.90 2.03; W -2.48 -0.83 0.00; W 0.83 2.48 0.00; W -0.73 -2.44 1.62; W 2.44 0.73 -1.62; W 2.44 0.73 1.62; W -0.73 -2.44 -1.62; W -2.35 2.35 0.00; W 0.87 -0.87 3.24; W 0.87 -0.87 -3.24"}, "the highest saddle for travel in all three dimensions, in r²SCAN": {"on a hop in which": "the guest moves 1.05 Å", "form": "The guest lies 1.63 Å from the nearest site, which is one of W. Sites with no atom of their own within 0.7 Å: W (1.6 Å from the guest), W (1.6 Å from the guest). An atom of W (2.3 Å from the guest) lies off the sites, or shares one. An atom of W (2.3 Å from the guest) lies off the sites, or shares one.", "guest's nearest atoms' distances, Å": {"W": [2.34, 2.34, 2.41, 2.41, 2.79, 2.79, 2.98, 2.98]}, "guest's Bader charge, e": -0.55, "guest's Bader volume, Å³": 17.5, "quanta of the guest's vibrations across the path, meV": [28, 35], "relaxation volume, Å³": 32.6, "strain energy of the fixed cell, eV": 0.62, "atoms around the guest (x y z from it, Å)": "W -1.12 0.26 -2.05; W 1.12 -2.05 0.26; W 0.94 2.21 0.26; W -0.94 0.26 2.21; W -2.39 -1.43 0.18; W 2.39 0.18 -1.43; W 2.38 0.17 1.79; W -2.38 1.79 0.17; W 0.81 -1.46 -3.04; W -0.81 -3.04 -1.46"}, "path": {"about": "These hops can be repeated without end, with any steps between forms that differ by under 0.35 Å, which are taken to have no barrier and aren't listed. Energies here are r²SCAN's with the quicker settings, which can be 0.1 eV or more off, over form A, which is the lowest. A form with no energy wasn't fully relaxed in DFT, and its shape may be a learned potential's.", "forms": {"A": {"energy, eV": 0.0, "form": "The guest lies 1.19 Å from the nearest site, which is one of W. Site with no atom of its own within 0.7 Å: W (1.2 Å from the guest). An atom of W (2.3 Å from the guest) lies off the sites, or shares one.", "guest's nearest atoms' distances, Å": {"W": [2.33, 2.39, 2.39, 2.62, 2.62, 3.02, 3.02, 3.02, 3.02]}}}, "hops": [{"from": "A", "to": "A", "in which": "the guest moves 1.05 Å", "top, eV": 0.42}]}, "notes_on_the_results": {"doubts": ["The fixed cell holds 0.60 eV of strain with the lowest interstitial, and in a larger one its energy would probably be lower by half of that or more.", "The fixed cell holds 0.62 eV of strain with the highest saddle, and in a larger one its energy would probably be lower by half of that or more."]}, "run_times": ["a perfect crystal, relaxed in r²SCAN in VASP, 3 runs (1 atoms): 56 to 120 s each on 32 vCPUs (AMD EPYC).", "a perfect crystal, relaxed in PBEsol in VASP, 2 runs (1 atoms): 42 to 55 s each on 32 vCPUs (AMD EPYC).", "a perfect crystal, relaxed in RPBE in VASP, 2 runs (1 atoms): 82 to 168 s each on 32 vCPUs (AMD EPYC, Intel Xeon).", "a perfect crystal, relaxed in r²SCAN+rVV10 in VASP, 2 runs (1 atoms): 68 to 73 s each on 32 vCPUs (AMD EPYC).", "a reference gas, relaxed in r²SCAN in VASP, with its vibrations, 3 runs (2 atoms): 191 to 381 s each on 16 vCPUs (AMD EPYC, Intel Xeon).", "a reference gas, relaxed in PBEsol in VASP, with its vibrations, 3 runs (2 atoms): 65 to 195 s each on 16 vCPUs (AMD EPYC).", "a reference gas, relaxed in RPBE in VASP, with its vibrations, 3 runs (2 atoms): 65 to 102 s each on 16 vCPUs (AMD EPYC).", "a reference gas, relaxed in r²SCAN+rVV10 in VASP, with its vibrations, 3 runs (2 atoms): 435 to 550 s each on 16 vCPUs (AMD EPYC, Intel Xeon).", "single points in r²SCAN and r²SCAN+rVV10 in VASP, with Bader charges by critic2, and r²SCAN's levels on the fine mesh, 3 runs (108 to 109 atoms): 3,841 to 8,415 s each on 32 vCPUs (AMD EPYC, Intel Xeon).", "a PBEsol single point in VASP, on the coarse mesh, 3 runs (108 to 109 atoms): 1,345 to 1,623 s each on 16 vCPUs (AMD EPYC, Intel Xeon).", "a RPBE single point in VASP, on the coarse mesh, 3 runs (108 to 109 atoms): 1,144 to 1,574 s each on 16 vCPUs (AMD EPYC).", "a search for forms and paths with the learned potential PET-OMat-S 1.0, which only proposes structures (109 atoms): 443 s on 8 vCPUs (Intel Xeon).", "a search for forms and paths with the learned potential PET-MAD-S 1.6, which only proposes structures (109 atoms): 560 s on 8 vCPUs (Intel Xeon).", "the choice of the next runs, with any further paths from the learned potential PET-OMat-S 1.0, 3 runs: 2 s each on 4 vCPUs (AMD EPYC).", "a r²SCAN single point in VASP, to screen a proposed structure, 6 runs (109 atoms): 1,186 to 1,873 s each on 16 vCPUs (AMD EPYC).", "a r²SCAN relaxation in VASP, with the guest's force constants (109 atoms): 4,774 s on 32 vCPUs (AMD EPYC).", "a r²SCAN search for a saddle in VASP, with the guest's force constants and a descent to its ends (109 atoms): 5,892 s on 32 vCPUs (AMD EPYC).", "PBEsol single points in VASP, with and without spin, 2 runs (109 atoms): 3,072 to 3,663 s each on 16 vCPUs (Intel Xeon)."]}